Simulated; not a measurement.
{"reaction": "MoH2Cp2 + H → MoHCp2 + H2", "what": "Abstraction in the gas: H takes H from Mo.", "abbreviations": {"Cp": "cyclopentadienyl, C5H5"}, "about": "One reaction of two uncharged molecules in the gas. The first is a precursor for atomic layer or chemical vapour deposition, a fragment of one or the product of its earlier exchanges, and the other a co-reactant, etchant, by-product or radical that it may meet. Such reactions run where doses overlap, and are only analogues of those on a surface. The reaction was listed by rule, so the same pair may react faster in another way, and its molecules may never have been made. Each is taken as a monomer, though some, such as BH3 and many of Al's, dimerise. Formulas show which atoms are joined, and no multiple bonds.", "method": {"program": "PySCF 2.15.1, in Gaussian basis sets with density fitting. Elements beyond Kr have scalar-relativistic core potentials, and lighter ones no relativity.", "search": "The learned potential OrbMol-v2 searched each molecule's shapes, conformers and spins. It sought the path from random guesses with the bonds half made, and by drawing the free molecules together, and followed each saddle down on both sides. Isomers of one complex are taken to interconvert freely.", "structures": "The lowest few forms of each molecule and the lowest path's saddles were relaxed in ωB97X-D3(BJ), in def2-TZVP with def2-SVP on C and H. So were that path's intermediates, and the reactants' complex and the deepest one where the potential binds them by over 34 kJ/mol, in one whole spin. That functional also gave the harmonic vibrations (by finite differences), the dipoles, the Mayer bond orders and the Hirshfeld charges, whose free atoms are spherical, spin-restricted Hartree–Fock ones.", "energies": "Single points on those structures in def2-TZVPD, with no counterpoise correction. ωB97M-V is the main method, and each molecule has the spin that is lowest in it. Open shells are unrestricted, and so is a singlet saddle, pair's complex or molecule with a partly filled d shell, where ωB97X-D3(BJ) finds that lower. Those states were tested for stability only in that functional, from which the others start. The d⁰ molecules of Cr, Ru and Os were tested too, unless a doubt says otherwise, but are taken as open shells only where all four functionals prefer that by 8 kJ/mol or more, since exact exchange favours it. Other singlet molecules are restricted and untested. r²SCAN has no exact exchange, and usually puts barriers too low. Spin–orbit coupling is left out, but for the levels of free O, OH and halogen atoms, which are from separate first-order PBE0 runs in our DFT code.", "thermal_terms": "Ideal gases at 1 bar, of rigid rotors with unscaled harmonic vibrations, each in one conformer. The entropy of modes under about 100 cm⁻¹ is damped by Grimme's formula. All the methods share these terms."}, "known_errors": ["Against measurements on small molecules, ωB97M-V missed three of our five marks. Its reaction enthalpies are off by 7 kJ/mol on average (8%) in 27 cases with no transition metal, which passed, and by 20 (24%) in 14 with one, which missed. Its 16 rates of abstraction are off threefold on average, which passed. Its 12 other rates are off twentyfold, and their changes between like cases by 106%, which missed. The worst are its only two of transition metals: Ti(NMe2)4 with NH3 is ten million times too slow, for no known reason, and Fe(CO)4 with H2, which changes spin, 20,000 times too fast. Its 20 activation energies are off by 7 kJ/mol (42%), which missed. In that order CCSD(T), which lacks that Ti case, is off by 6%, 16%, elevenfold, eightfold and 21%. Four more cases have no calculated rate. Nearly all the rates are of silanes and germanes, and none is of Mo, W, Ru, Rh or Ir, nor of an exchange between centres, a silylation, an addition to an oxo or a transfer of O.", "In 47 random cases with a rate, most of them small, a separate search from other random starts gave one over ten times higher in 1 (2%), by 300,000 times, and over ten times lower in 2.", "DFT refines only the potential's lowest saddle for a stage, unless that fails. "], "molecules": {"MoH2Cp2": {"spin": "singlet", "reacting_bonds": ["Mo–H 1.67 Å, order 0.84"], "charges_e": ["Mo +0.35"], "dipole_D": 1.38, "symmetry_number": 2}, "H": {"spin": "doublet", "dipole_D": 0.0, "symmetry_number": 1}, "MoHCp2": {"spin": "doublet", "charges_e": ["Mo +0.36"], "dipole_D": 0.87, "symmetry_number": 2}, "H2": {"spin": "singlet", "reacting_bonds": ["H–H 0.76 Å, order 1.00"], "dipole_D": 0.0, "symmetry_number": 2}}, "reaction_enthalpy_at_298_K_kJ_mol": {"ωB97M-V": -154.5, "PW6B95-D3(BJ)": -152.2, "PBE0-D3(BJ)": -143.9, "r²SCAN-D4": -148.3, "range": "10.6 kJ/mol, 7% of their mean size", "signs": "agree"}, "of_which_zero_point_kJ_mol": 0.9, "reaction_entropy_at_298_K_J_mol_K": 26.5, "ωB97M-V_reaction_free_energy_at_1_bar_kJ_mol": {"100 °C": -164.2, "200 °C": -166.6, "300 °C": -168.9, "400 °C": -171.1}, "paths": [{"whole_spin": "doublet", "tries": 224, "path": "The lowest found, which DFT didn't confirm whole, so it has no rate. A lower one may exist.", "stages": [{"no_saddle_in_DFT": "The potential has one between the reactants' complex and the products' complex. DFT converged no saddle from it.", "electronic_energy_of_the_potentials_saddle_over_the_free_reactants_kJ_mol": {"ωB97M-V": -13.6, "PW6B95-D3(BJ)": -22.8, "PBE0-D3(BJ)": -19.8, "r²SCAN-D4": -33.8, "range": "20.2 kJ/mol, 90% of their mean size", "signs": "agree"}}], "lowest_complexes_found": [{"what": "the products' complex", "enthalpy_over_the_free_reactants_at_298_K_kJ_mol": {"ωB97M-V": -155.6, "PW6B95-D3(BJ)": -154.0, "PBE0-D3(BJ)": -145.5, "r²SCAN-D4": -148.5, "range": "10.1 kJ/mol, 7% of their mean size", "signs": "agree"}, "entropy_at_298_K_J_mol_K": -45.3, "parting": ["Mo–H 3.41 Å, order 0.02"], "forming": ["H–H 0.76 Å, order 0.97"], "charge_on_the_first_reactants_atoms_e": 0.0, "spin_on_them": 1.0}]}], "run_times": ["search over shapes, conformers and spins, with the learned potential OrbMol-v2, 3 runs (2 to 23 atoms): 12 to 190 s each on 4 vCPUs (AMD EPYC, Intel Xeon).", "ωB97X-D3(BJ) relaxations and vibrations, and single points in four functionals, in PySCF, 2 runs (22 to 23 atoms): 2,501 to 4,331 s each on 8 vCPUs (AMD EPYC).", "ωB97X-D3(BJ) relaxations and vibrations, and single points in four functionals, in PySCF, 2 runs (1 to 2 atoms): 3 to 8 s each on 4 vCPUs (AMD EPYC).", "search for a reaction's path, with the learned potential OrbMol-v2, 2 runs (24 atoms): 518 to 822 s each on 16 vCPUs (AMD EPYC, Intel Xeon).", "ωB97X-D3(BJ) saddle search and vibrations, and single points in four functionals, in PySCF (24 atoms): 12,201 s on 8 vCPUs (AMD EPYC).", "ωB97X-D3(BJ) relaxation of a complex, its vibrations, and single points in four functionals, in PySCF (24 atoms): 4,450 s on 8 vCPUs (Intel Xeon)."]}